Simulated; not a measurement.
{"film": "amorphous In–Ga–Zn oxide (In:Ga:Zn = 1:2:1)", "defect": "one added Cl", "method": "Plane-wave PAW DFT in our DFT code, at the one k-point (¼, ¼, ¼) and at the film's own fixed lattice. r²SCAN found the structures, with the middle of a smooth cutoff at 330 eV in the searches and then at 540 eV. HSE06, DD-PBE0 and HISS are single points at those structures, at 510 eV. DD-PBE0 has 1/ε∞ = 0.287 of exact exchange, by the film's calculated ε∞, and HISS is a double range-separated hybrid. An even number of electrons was relaxed without spin, and then tested for a lower magnetic state in r²SCAN, but not in the hybrids. \"HSE06, relaxed\" is no single point, but has each structure converged again in HSE06. At each charge DFT relaxed starting structures about the site. Where a first round of those gave a form of the wanted sort, with an even number of electrons, a learned potential proposed more. The lowest form of that sort was taken, which needn't be the lowest in the cell. Where hops were searched, it then settled, step by step, into any lower minimum that it reaches with its charge kept, either over less than 0.2 eV or, if that minimum is no hop away, by a way no higher than its lowest hop. The film wasn't annealed about it. Only the ion Cl⁻ was searched, between the film's atoms or in the place of an O that it pushes out. The first starts lay within about 3.5 Å of the chosen O, and were followed wherever they relaxed to. A hop moves the defect by over 1.5 Å, or changes which anions are bonded to each other. It keeps its charge all the way, and in r²SCAN has a barrier back of at least 0.15 eV. Ways on which the charge leaves for a band weren't aimed at, and don't count. A move of under 2.5 Å counts only if the ion both loses a metal and gains one. Changing places with an O was hardly searched. A hop may only cross the void that it's in, and leaving that can take several times as much, so the lowest doesn't show how mobile it is. A hop's barrier is r²SCAN's highest saddle over the start, with no zero-point energy or correction for images. Where it has several, those within 0.1 eV of that one were tested too, and some lower ones, as where its prefactor is large. Its rate adds the waiting time over any of them that lengthens the wait by a quarter or more in some method. An untested one may still be the slowest. A rate is along that one way, and counts no time in any minimum but the start. A hop's end may fall further. A single hop may be undone, so these aren't the activation energies of diffusion. Rates are from harmonic transition-state theory with quantum modes and no thermal expansion, times Skodje and Truhlar's tunnelling factor for a parabolic barrier. A prefactor is one saddle's rate divided by exp(−barrier/kT), so it includes the zero-point energy, which the barrier leaves out. Every method's rate has r²SCAN's prefactor, in which any other mode within 15 cm⁻¹ of zero counts as 15. A hop is a site's lowest of its sort in r²SCAN, even where the defect would sooner ionise. A site has no value where none of that sort was converged, and may have none where its search suggests a lower one, so those that have one needn't be typical. Nor has it one in a method in which the hop is shallow, with a filled level at its start or a counted saddle over the conduction edge or within 0.3 eV of it. Of a site's hops that end with the same sort of bonds among anions, only the lowest counts, and none does where a lower way was left unjoined. Two sites that lead to one form and hop count once. Each quantity is over the sites that have it in all the methods shown, if there are at least four, and a method that lacks over a fifth of its sites isn't shown. Any groups are by the metals about the defect's anion at the start.", "film's_making": "The film is modelled by 8 cubic, periodic and stoichiometric cells of 171 atoms, with no surface and no hydrogen of their own. A learned potential cooled each from a melt, at 10 K/ps from 1,900 to 700 K, at no pressure. r²SCAN relaxed the cells to zero pressure, though a cube keeps a shear stress of about 1 GPa, and aged them: it put a vacancy (neutral, and +2) or a proton at each O, or a hydride beside each metal atom, relaxed, undid that and relaxed again, and kept any form that was over 0.04 eV lower with no O–O or metal–metal bond. A wider search can still find lower ones. A sputtered or ALD film isn't made so, and its structure may differ.", "known_errors": {"hops": "At 14 sites of seven such defects in two compositions, r²SCAN's search was repeated with about twice the starts and paths. Two, of F and Cl in an O's place, found lower starts and hadn't ended. Of the others' 14 lowest barriers, eight stayed within 0.05 eV, and six fell, by 3 to 23%, so a lower hop is often missed. Converged again in cells four times as large, in r²SCAN at the lower cutoff, 13 barriers moved by 0.06 eV (root mean square; 4% of their mean), and one of them by about 20%. Another, which moves 26 atoms, didn't converge there. At the same structures, 94 r²SCAN barriers, none of them O₂'s, differed in VASP by 0.05 eV (root mean square; 4% of their mean), and the oxide ion's by 9%. Against the RPA at the same structures, 131 barriers of F, Cl, N₂ and the oxide ion differed by 8% in r²SCAN, 4% in HSE06, 5% in DD-PBE0 and 14% in HISS (root mean squares, over their mean of 1.3 eV). These defects' prefactors weren't tested, and nor was the harmonic approximation."}, "lab_check": {"hops": "We know of no measured barrier or rate that is surely this defect's, so these values are unchecked."}, "density_g/cm³": 5.66, "sites": "8 in 8 cells, each an O that was chosen at random, apart from its cell's others", "of_which_are_in_a_lower_form_of_their_cell,_to_which_the_defect_led,_and_needn't_be_typical": 1, "sites_at_which_a_hop_was_found,_by_charge": {"−1": 8}, "the barrier of the lowest hop found at charge −1 (Cl moves to another place), in eV": {"sites": 8, "mean": {"r²SCAN": 1.12, "HSE06": 1.13, "DD-PBE0": 1.14, "HISS": 1.17, "HSE06, relaxed": 1.13}, "standard_deviation": {"r²SCAN": 0.8, "HSE06": 0.82, "DD-PBE0": 0.84, "HISS": 0.92, "HSE06, relaxed": 0.82}, "least": {"r²SCAN": 0.33, "HSE06": 0.26, "DD-PBE0": 0.24, "HISS": 0.17, "HSE06, relaxed": 0.27}, "most": {"r²SCAN": 2.83, "HSE06": 2.91, "DD-PBE0": 2.95, "HISS": 3.17, "HSE06, relaxed": 2.92}}, "log10 of the rate per second of the lowest hop found at charge −1 (Cl moves to another place), at 100 °C": {"sites": 8, "mean": {"r²SCAN": -2.3, "HSE06": -2.3, "DD-PBE0": -2.5, "HISS": -3.0, "HSE06, relaxed": -2.4}, "standard_deviation": {"r²SCAN": 10.6, "HSE06": 11.0, "DD-PBE0": 11.2, "HISS": 12.3, "HSE06, relaxed": 11.0}}, "log10 of the rate per second of the lowest hop found at charge −1 (Cl moves to another place), at 250 °C": {"sites": 8, "mean": {"r²SCAN": 2.1, "HSE06": 2.0, "DD-PBE0": 1.9, "HISS": 1.6, "HSE06, relaxed": 2.0}, "standard_deviation": {"r²SCAN": 7.6, "HSE06": 7.8, "DD-PBE0": 8.0, "HISS": 8.8, "HSE06, relaxed": 7.8}}, "log10 of the rate per second of the lowest hop found at charge −1 (Cl moves to another place), at 400 °C": {"sites": 8, "mean": {"r²SCAN": 4.5, "HSE06": 4.4, "DD-PBE0": 4.4, "HISS": 4.1, "HSE06, relaxed": 4.4}, "standard_deviation": {"r²SCAN": 5.9, "HSE06": 6.1, "DD-PBE0": 6.2, "HISS": 6.8, "HSE06, relaxed": 6.1}}}